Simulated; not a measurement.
{"series": "Single impacts of Ar at 35 eV on amorphous SiO₂, along the normal, aimed at point 1 of an evenly scattered sequence", "what_changes": "the surface's ending or coverage, and with it the atoms at the aim", "about": "These values are gathered from the members' own records, and the series may have further members that aren't given here. A pair of members is compared in the methods that have both. The methods disagree on it if two put it in opposite orders, each by more than any stated margin, and it's otherwise too close to tell if one is within that margin. Signs are counted likewise. A percentage is null where the mean size is within the margin. Agreement between methods doesn't show that they're right.", "quantities": [{"quantity": "the share of its energy that the projectile takes away, in %", "methods_and_checks": ["Each value is from one trajectory of a neutral atom into a slab at rest, by Born–Oppenheimer dynamics in VASP in the functional that is named. It hasn't been checked against measurements. The periodic cells are small, which can change what leaves and the damage. Such cells were tested against much larger ones with Ar, on a learned potential. Where either cell lost an atom off its top, both lost as many in about 70%. The counts of broken bonds differed by 28% of their mean. Bonds are judged by distance."], "members": [{"member": "a rearranged form of amorphous SiO₂ with F", "note": "In r²SCAN: The Ar is reflected, and keeps 0.35 eV (1.0% of its energy). Nothing else leaves within 541 fs. Once relaxed, atoms of the slab that have moved by over 1 Å: 1 Si, 2 O and 1 F (the deepest began 7.2 Å beneath the host's top), of which 1 took a like atom's place. The furthest move is 3.52 Å. Bonds between its remaining atoms that are broken: 3 Si–O and 1 Si–F. New ones: 2 Si–O, 1 Si–Si, 1 O–O and 1 Si–F (1.47 to 2.44 Å). Its own record lists a doubt.", "r²SCAN": 1.0}, {"member": "amorphous SiO₂ with 1.4 free OH per nm²", "note": "In r²SCAN: The Ar hasn't left by the end, when it's 2.5 Å beneath the host's top, with 0.5 eV of kinetic energy. Once relaxed it lies 1.0 Å beneath the host's top, 2.57 Å from the nearest H. Nothing leaves within 347 fs. Once relaxed, atoms of the slab that have moved by over 1 Å: 1 Si, 3 O and 1 H (the deepest began 2.7 Å beneath the host's top), of which 1 took a like atom's place. The furthest move is 3.32 Å. Bonds between its remaining atoms that are broken: 1 Si–O. New ones: 3 Si–O (1.82 to 1.91 Å). Its own record lists a doubt."}, {"member": "amorphous SiO₂ with 4.1 Si–CH₃ per nm²", "note": "In r²SCAN: The Ar is reflected, and keeps 1.11 eV (3.2% of its energy). Nothing else leaves within 485 fs. No bond is left broken or new. Its own record lists a doubt.", "r²SCAN": 3.2}]}, {"quantity": "the projectile's greatest depth beneath the top layer of Si atoms, in Å", "methods_and_checks": ["Each value is from one trajectory of a neutral atom into a slab at rest, by Born–Oppenheimer dynamics in VASP in the functional that is named. It hasn't been checked against measurements. That layer's height is the one above which the slab at rest has about one such atom per 30 Å²."], "members": [{"member": "a rearranged form of amorphous SiO₂ with F", "note": "Its highest Si, which is bonded to 3 O and 1 F, lies 1.1 Å above that layer, and its highest atom of any kind 2.3 Å. Its own record lists a doubt.", "r²SCAN": -0.06}, {"member": "amorphous SiO₂ with 1.4 free OH per nm²", "note": "Its highest Si, which is bonded to 4 O, lies 0.7 Å above that layer, and its highest atom of any kind 1.8 Å. Its own record lists a doubt.", "r²SCAN": 1.98}, {"member": "amorphous SiO₂ with 4.1 Si–CH₃ per nm²", "note": "Its highest Si, which is bonded to 1 C and 3 O, lies 0.6 Å above that layer, and its highest atom of any kind 2.8 Å. Its own record lists a doubt.", "r²SCAN": 3.55}]}, {"quantity": "the greatest kinetic energy of any of the slab's atoms, in eV", "methods_and_checks": ["Each value is from one trajectory of a neutral atom into a slab at rest, by Born–Oppenheimer dynamics in VASP in the functional that is named. It hasn't been checked against measurements."], "members": [{"member": "a rearranged form of amorphous SiO₂ with F", "note": "Its own record lists a doubt.", "r²SCAN": 20.68}, {"member": "amorphous SiO₂ with 1.4 free OH per nm²", "note": "Its own record lists a doubt.", "r²SCAN": 17.12}, {"member": "amorphous SiO₂ with 4.1 Si–CH₃ per nm²", "note": "Its own record lists a doubt.", "r²SCAN": 5.2}]}, {"quantity": "the potential energy at the step with the greatest force on the projectile, in eV", "methods_and_checks": ["Single points in VASP on structures from one r²SCAN trajectory for each member, counted from the slab at rest and the projectile far away. All the methods share those structures, and what an impact leaves is partly chance, so their agreement doesn't make a jump between members a trend. No such energy has been checked against a measurement."], "members": [{"member": "a rearranged form of amorphous SiO₂ with F", "note": "Its own record lists a doubt.", "r²SCAN": 11.63, "r²SCAN+rVV10": 11.51, "PBEsol": 11.01, "RPBE": 11.92, "HSE06": 11.59}, {"member": "amorphous SiO₂ with 1.4 free OH per nm²", "note": "Its own record lists a doubt.", "r²SCAN": 11.61, "r²SCAN+rVV10": 11.5, "PBEsol": 10.98, "RPBE": 11.92}, {"member": "amorphous SiO₂ with 4.1 Si–CH₃ per nm²", "note": "Its own record lists a doubt.", "r²SCAN": 10.95, "r²SCAN+rVV10": 10.75, "PBEsol": 10.27, "RPBE": 11.7}], "agreement": {"margin": 0.2, "all methods": {"on_each_member's_sign": {"agree": 3, "disagree": 0}, "on_each_pair's_order": {"agree": 2, "disagree": 0, "too_close_to_tell": 1}}, "r²SCAN+rVV10 against r²SCAN": {"on_each_member's_sign": {"agree": 3, "disagree": 0}, "on_each_pair's_order": {"agree": 2, "disagree": 0, "too_close_to_tell": 1}, "mean_difference": -0.143, "mean_absolute_difference_as_percent_of_the_mean_size": 1.3, "mean_absolute_difference_in_changes_between_members_as_percent_of_their_mean_size": 13.2}, "PBEsol against r²SCAN": {"on_each_member's_sign": {"agree": 3, "disagree": 0}, "on_each_pair's_order": {"agree": 2, "disagree": 0, "too_close_to_tell": 1}, "mean_difference": -0.643, "mean_absolute_difference_as_percent_of_the_mean_size": 5.6, "mean_absolute_difference_in_changes_between_members_as_percent_of_their_mean_size": 8.8}, "RPBE against r²SCAN": {"on_each_member's_sign": {"agree": 3, "disagree": 0}, "on_each_pair's_order": {"agree": 2, "disagree": 0, "too_close_to_tell": 1}, "mean_difference": 0.45, "mean_absolute_difference_as_percent_of_the_mean_size": 3.9, "mean_absolute_difference_in_changes_between_members_as_percent_of_their_mean_size": 67.6}}}, {"quantity": "the lasting energy of the relaxed slab and of all that left it, in eV", "methods_and_checks": ["Single points in VASP on structures from one r²SCAN trajectory for each member, counted from the slab at rest and the projectile far away. All the methods share those structures, and what an impact leaves is partly chance, so their agreement doesn't make a jump between members a trend. No such energy has been checked against a measurement. The periodic cells are small, which can change what leaves and the damage. Such cells were tested against much larger ones with Ar, on a learned potential. Where either cell lost an atom off its top, both lost as many in about 70%. The counts of broken bonds differed by 28% of their mean. Bonds are judged by distance."], "members": [{"member": "a rearranged form of amorphous SiO₂ with F", "note": "Its own record lists a doubt.", "r²SCAN": 10.51, "r²SCAN+rVV10": 10.49, "PBEsol": 9.6, "RPBE": 9.68}, {"member": "amorphous SiO₂ with 1.4 free OH per nm²", "note": "Its own record lists a doubt.", "r²SCAN": 2.74, "r²SCAN+rVV10": 2.51, "PBEsol": 2.4, "RPBE": 3.12}, {"member": "amorphous SiO₂ with 4.1 Si–CH₃ per nm²", "note": "No bond is left broken or new. Its own record lists a doubt."}], "agreement": {"margin": 0.3, "all methods": {"on_each_member's_sign": {"agree": 2, "disagree": 0}, "on_each_pair's_order": {"agree": 1, "disagree": 0}}, "r²SCAN+rVV10 against r²SCAN": {"on_each_member's_sign": {"agree": 2, "disagree": 0}, "on_each_pair's_order": {"agree": 1, "disagree": 0}, "mean_difference": -0.125, "mean_absolute_difference_as_percent_of_the_mean_size": 1.9, "mean_absolute_difference_in_changes_between_members_as_percent_of_their_mean_size": 2.7}, "PBEsol against r²SCAN": {"on_each_member's_sign": {"agree": 2, "disagree": 0}, "on_each_pair's_order": {"agree": 1, "disagree": 0}, "mean_difference": -0.625, "mean_absolute_difference_as_percent_of_the_mean_size": 9.4, "mean_absolute_difference_in_changes_between_members_as_percent_of_their_mean_size": 7.3}, "RPBE against r²SCAN": {"on_each_member's_sign": {"agree": 2, "disagree": 0}, "on_each_pair's_order": {"agree": 1, "disagree": 0}, "mean_difference": -0.225, "mean_absolute_difference_as_percent_of_the_mean_size": 9.1, "mean_absolute_difference_in_changes_between_members_as_percent_of_their_mean_size": 15.6}}}]}